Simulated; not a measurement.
{"material": "R32 Ni₃Se₂(10-11) on Pnnm CaBr₂(100)", "family": "metals on semiconductors and insulators", "design": {"substrate": "CaBr2", "film": "Ni3Se2", "fit": 1}, "method": "One abrupt interface between two stoichiometric slabs in vacuum, at 0 K, with the film strained to the substrate. Indices are on the axes of each space group's standard setting. Each crystal was relaxed beforehand in r²SCAN+rVV10 in VASP. The learned potential PET-MAD ranked its faces and endings, and with D3 chose the arrangement, and but for magnetic metals and some other magnets set the film's thinning and inner displacements and each slab's far face, which DFT holds as they are. r²SCAN+rVV10 in our DFT code (PAW, 480 eV, dipole correction) relaxed up to 6 Å on each side of the interface, and the same atoms of each slab alone, for up to three pairs of endings. The values are those of the pair with the highest work of separation less the cost of its two cuts, which is the potential's less what the bare slabs gain in DFT. Band edges are those of the unstrained bulk crystals in HSE06, plus any spin–orbit shift from r²SCAN in VASP, lined up by the atoms' potentials in each slab's middle, and followed to the interface along any field there.", "check_against_measurements": {"summary": "The barriers were compared with published measurements on 249 pairs, whatever face was measured and with a pair's two barriers related by its measured gap, and were 0.45 eV off for electrons and 0.53 for holes (root mean square), with the largest misses on wide gaps. Their differences between two substrates under one metal beat predicting none, though for electrons only narrowly without the gaps of over 5 eV, but those between two metals on one substrate didn't: they were 0.44 eV off against 0.38, though 70% of those measured at 0.2 eV or more had the right sign. The works were compared with those of 62 pairs, mostly from liquid drops on ceramics or glass and then raised by 28% (the median by which the solid metals' calculated surface energies exceed their liquids' measured surface tensions), and were 0.76 J/m² too high on average, most of all on nitrides, SiC and diamond, and their differences were worse than predicting none (1.04 against 0.54 J/m²). The dipole is unchecked. Where two metals' barriers were calculated to differ by 0.65 eV or more, the measured difference was typically a third of that, so a ranking of metals is the calculation's, and may not hold in real contacts. The 25 electron barriers that were calculated at 0.6 eV or less, with 1.5 eV or more for holes, were 0.5 eV too low on average. About a fifth of the library was added after this comparison: most of its magnets, ordered alloys and semimetals, every crystal of over 24 atoms, and those with Pr, Nd or a noble gas. Eleven electron barriers with those metals, seven of them Cr's, were then 0.77 eV off, or 0.43 without Cr on BN, which was 2.2 eV too low. Three more were stopped unfinished.", "properties": {"electron barrier": {"bar": "missed, with an error in a change of substrate of 0.63 eV, against a bar of 0.40 and 1.31 for predicting no change", "least_change_taken_as_resolved": "0.65 eV"}, "hole barrier": {"bar": "missed, with an error in a change of substrate of 0.80 eV, against a bar of 0.40 and 1.71 for predicting no change", "least_change_taken_as_resolved": "0.8 eV"}}, "failed": {"a barrier's change between two metals on one substrate": "an error of 0.44 eV, against a bar of 0.40 and 0.38 for predicting no change", "work of separation": "an error in a change of 1.04 J/m², against a bar of 0.45 and 0.54 for predicting no change"}}, "known_limit": "Against measurements of liquid metals on crystals with a gap, this method's works of separation did worse than predicting no change. They are those of ideal, clean faces, and can be many times the measured ones, above all on diamond, SiC and nitrides.", "warnings": ["Nothing tests how far the two crystals would react in time, or whether this interface could be grown. Other faces, endings or oxygen contents can give very different values."], "caution": "Some of these results are doubtful; see the notes after them.", "substrate": {"formula": "CaBr2", "space_group": "Pnnm", "lattice_lengths_A": [6.596, 6.896, 4.333], "face": "(100)", "cells_in_the_ending": 1, "outer_planes_before_relaxing": "Br, Ca at 1.5 Å, Br at 3.0 Å", "on_the_relaxed_bare_face": "each element's outermost atom lies at a depth of 0.0 Å for Br and 1.7 Å for Ca", "hse06_gap_eV": 5.89, "r2scan_rvv10_gap_without_spin_orbit_coupling_eV": 5.06, "spin_orbit_coupling_included": true, "bare_ionisation_energy_eV": 8.55, "bare_electron_affinity_eV": 2.66}, "film": {"formula": "Ni3Se2", "space_group": "R32", "lattice_lengths_A": [5.96, 5.96, 7.173], "face": "(10-11)", "cells_in_the_ending": 1, "outer_planes_before_relaxing": "NiSe, Ni at 1.1 Å, NiSe at 2.1 Å", "on_the_relaxed_bare_face": "each element's outermost atom lies at a depth of 0.0 Å for Se and 0.3 Å for Ni", "note": "The lattice lengths are the unstrained crystal's, and the bare levels the strained film's.", "bare_work_function_eV": 4.62}, "fit": "5 cells of Ni₃Se₂(10-11) on 3 of CaBr₂(100), with [1-10-1] along [001], in 89.6 Å² and 129 atoms; the film is strained by +3.5% and −1.3% in the plane and −0.8% along its normal", "values": {"electron_barrier_eV": 2.95, "hole_barrier_eV": 2.93, "work_of_separation_J_per_m2": 0.42, "shortest_distance_across_A": 2.44, "interface_dipole_eV": -0.99}, "standard_errors": {}, "definitions": {"electron_barrier_eV": "The substrate's conduction edge less the Fermi level.", "hole_barrier_eV": "The Fermi level less the substrate's valence edge.", "work_of_separation_J_per_m2": "The energy to part the interface into two relaxed slabs, with the film still strained.", "shortest_distance_across_A": "The shortest distance between an atom of the substrate and one of the film.", "interface_dipole_eV": "How far joining raises the film's levels against the substrate's, from where a common vacuum level puts them."}, "search": ["the learned potential PET-MAD, with D3's dispersion, relaxed 32 placings, and has a work of separation of 0.50 J/m² for this one", "CaBr₂ ends, before relaxing and in one cell of its face, in Br, Ca at 1.5 Å, Br at 3.0 Å", "Ni₃Se₂ ends, before relaxing and in one cell of its face, in NiSe, Ni at 1.1 Å, NiSe at 2.1 Å", "Ni₃Se₂ is chiral, and the search may have laid it in either hand"], "other_endings": [], "bonding": "shortest distance across 2.44 Å (Ni–Br, the film's atom first); contacts within 1.17 times their covalent radii and 0.7 Å of both atoms' shortest: Ni–Br 3.3 per nm² at 2.44–2.47 Å, Se–Ca 3.3 per nm² at 2.99–3.19 Å", "structure": {"cell_A": [[4.333, 0.0, 0.0], [0.0, 20.689, 0.0], [0.0, 0.0, 44.8]], "symbols": "Br Ca Br Br Ca Br Br Ca Br Br Ca Br Br Ca Br Br Ca Br Br Ca Br Br Ca Br Br Ca Br Br Ca Br Br Ca Br Br Ca Br Br Ca Br Br Ca Br Br Ca Br Br Ca Br Br Ca Br Br Ca Br Se Ni Ni Ni Se Se Ni Ni Ni Se Se Ni Ni Ni Se Se Ni Ni Ni Se Se Ni Ni Ni Se Se Ni Ni Ni Se Se Ni Ni Ni Se Se Ni Ni Ni Se Se Ni Ni Ni Se Se Ni Ni Ni Se Se Ni Ni Ni Se Se Ni Ni Ni Se Se Ni Ni Ni Se Se Ni Ni Ni Se Se Ni Ni Ni Se", "substrate_atoms": 54, "positions_from_the_learned_potential_A": [[4.33, 2.9, 6.53], [2.17, 3.38, 8.25], [4.33, 4.47, 9.89], [2.16, 0.95, 9.81], [4.33, 20.66, 11.48], [2.17, 5.7, 12.97], [0.0, 2.25, 13.3], [2.17, 3.45, 14.78], [0.0, 4.65, 16.27], [2.17, 1.2, 16.6], [0.0, 0.0, 18.08], [2.17, 5.7, 19.57], [0.0, 2.25, 19.89], [2.17, 3.45, 21.43], [0.0, 4.8, 22.79], [2.18, 1.52, 23.82], [0.01, 20.49, 24.78], [2.16, 5.75, 25.77], [4.33, 9.79, 6.53], [2.17, 10.27, 8.25], [4.33, 11.37, 9.89], [2.16, 7.84, 9.81], [4.33, 6.87, 11.48], [2.17, 12.59, 12.97], [0.0, 9.14, 13.3], [2.17, 10.34, 14.78], [0.0, 11.54, 16.27], [2.17, 8.1, 16.6], [0.0, 6.9, 18.08], [2.17, 12.59, 19.57], [0.0, 9.14, 19.89], [2.17, 10.4, 21.29], [4.33, 11.89, 22.46], [2.17, 8.27, 23.16], [0.0, 7.12, 24.63], [2.16, 11.33, 25.39], [4.33, 16.69, 6.53], [2.17, 17.17, 8.25], [4.33, 18.26, 9.89], [2.16, 14.74, 9.81], [4.33, 13.76, 11.48], [2.17, 19.49, 12.97], [0.0, 16.04, 13.3], [2.17, 17.24, 14.78], [0.0, 18.44, 16.27], [2.17, 14.99, 16.6], [0.0, 13.79, 18.08], [2.17, 19.49, 19.57], [0.0, 16.04, 19.89], [2.17, 17.17, 21.43], [0.0, 18.66, 22.56], [2.17, 15.06, 23.91], [0.01, 13.32, 24.91], [2.17, 18.74, 25.56], [2.04, 2.23, 38.27], [1.09, 0.18, 37.96], [4.21, 2.19, 37.15], [2.06, 19.64, 36.06], [4.17, 0.09, 36.03], [2.1, 2.02, 34.01], [0.98, 20.67, 34.01], [4.25, 2.06, 32.98], [2.07, 19.63, 31.93], [4.21, 20.67, 31.89], [2.14, 1.94, 29.96], [1.01, 20.58, 29.86], [4.3, 1.98, 28.91], [2.18, 3.07, 28.0], [4.23, 20.66, 27.76], [2.04, 18.78, 38.27], [1.09, 16.73, 37.96], [4.21, 18.74, 37.15], [2.06, 15.5, 36.06], [4.17, 16.64, 36.03], [2.1, 18.57, 34.01], [0.98, 16.53, 34.01], [4.25, 18.61, 32.98], [2.05, 15.51, 31.94], [4.2, 16.54, 31.9], [2.14, 18.51, 29.87], [0.96, 16.52, 29.88], [4.27, 18.53, 28.77], [2.08, 19.6, 27.8], [0.02, 16.44, 27.63], [2.04, 14.64, 38.27], [1.09, 12.59, 37.96], [4.21, 14.6, 37.15], [2.06, 11.36, 36.06], [4.17, 12.5, 36.03], [2.1, 14.43, 34.01], [0.98, 12.39, 34.01], [4.25, 14.47, 32.98], [2.06, 11.35, 31.93], [4.21, 12.4, 31.9], [2.14, 14.4, 29.91], [1.0, 12.34, 29.87], [4.31, 14.47, 28.86], [2.2, 15.56, 27.95], [4.24, 12.4, 27.82], [2.04, 10.51, 38.27], [1.09, 8.45, 37.96], [4.21, 10.46, 37.15], [2.06, 7.22, 36.06], [4.17, 8.36, 36.03], [2.1, 10.3, 34.01], [0.98, 8.26, 34.01], [4.25, 10.33, 32.98], [2.06, 7.23, 31.92], [4.22, 8.26, 31.87], [2.13, 10.25, 29.84], [1.0, 8.19, 29.8], [4.27, 10.27, 28.77], [2.09, 11.39, 27.8], [4.24, 8.2, 27.65], [2.04, 6.37, 38.27], [1.09, 4.32, 37.96], [4.21, 6.32, 37.15], [2.06, 3.09, 36.06], [4.17, 4.22, 36.03], [2.1, 6.16, 34.01], [0.98, 4.12, 34.01], [4.25, 6.2, 32.98], [2.05, 3.1, 31.96], [4.19, 4.13, 31.92], [2.12, 6.1, 29.87], [0.96, 4.08, 29.91], [4.27, 6.12, 28.79], [2.08, 7.13, 27.78], [4.32, 3.97, 27.75]], "relaxed_positions_A": [[4.33, 2.9, 6.53], [2.17, 3.38, 8.25], [4.33, 4.47, 9.89], [2.16, 0.95, 9.81], [4.33, 20.66, 11.48], [2.17, 5.7, 12.97], [0.0, 2.25, 13.3], [2.17, 3.45, 14.78], [0.0, 4.65, 16.27], [2.17, 1.2, 16.6], [0.0, 0.0, 18.08], [2.17, 5.7, 19.57], [0.0, 2.25, 19.89], [2.17, 3.45, 21.45], [0.0, 4.81, 22.78], [2.19, 1.51, 23.79], [0.02, 20.48, 24.79], [2.17, 5.73, 25.74], [4.33, 9.79, 6.53], [2.17, 10.27, 8.25], [4.33, 11.37, 9.89], [2.16, 7.84, 9.81], [4.33, 6.87, 11.48], [2.17, 12.59, 12.97], [0.0, 9.14, 13.3], [2.17, 10.34, 14.78], [0.0, 11.54, 16.27], [2.17, 8.1, 16.6], [0.0, 6.9, 18.08], [2.17, 12.59, 19.57], [0.0, 9.14, 19.89], [2.17, 10.4, 21.31], [4.33, 11.9, 22.45], [2.17, 8.26, 23.14], [0.01, 7.14, 24.65], [2.17, 11.31, 25.37], [4.33, 16.69, 6.53], [2.17, 17.17, 8.25], [4.33, 18.26, 9.89], [2.16, 14.74, 9.81], [4.33, 13.76, 11.48], [2.17, 19.49, 12.97], [0.0, 16.04, 13.3], [2.17, 17.24, 14.78], [0.0, 18.44, 16.27], [2.17, 14.99, 16.6], [0.0, 13.79, 18.08], [2.17, 19.49, 19.57], [0.0, 16.04, 19.89], [2.17, 17.13, 21.47], [0.0, 18.64, 22.56], [2.18, 15.06, 23.89], [0.02, 13.3, 24.93], [2.18, 18.72, 25.54], [2.03, 2.25, 38.27], [1.07, 0.2, 37.96], [4.2, 2.21, 37.15], [2.04, 19.66, 36.06], [4.15, 0.11, 36.03], [2.08, 2.04, 34.02], [0.96, 20.69, 34.01], [4.23, 2.08, 32.98], [2.06, 19.63, 31.94], [4.2, 20.68, 31.9], [2.13, 1.94, 29.96], [1.01, 20.59, 29.86], [4.3, 1.99, 28.91], [2.17, 3.06, 28.0], [4.23, 20.66, 27.77], [2.03, 18.8, 38.27], [1.07, 16.75, 37.96], [4.2, 18.76, 37.15], [2.04, 15.52, 36.06], [4.15, 16.66, 36.03], [2.08, 18.59, 34.02], [0.96, 16.55, 34.01], [4.23, 18.63, 32.98], [2.04, 15.52, 31.95], [4.19, 16.56, 31.9], [2.14, 18.53, 29.87], [0.97, 16.52, 29.87], [4.28, 18.54, 28.77], [2.09, 19.59, 27.81], [0.02, 16.45, 27.63], [2.03, 14.66, 38.27], [1.07, 12.61, 37.96], [4.2, 14.62, 37.15], [2.04, 11.38, 36.06], [4.15, 12.52, 36.03], [2.08, 14.45, 34.02], [0.96, 12.41, 34.01], [4.23, 14.49, 32.98], [2.05, 11.36, 31.93], [4.2, 12.41, 31.91], [2.13, 14.41, 29.91], [1.01, 12.36, 29.88], [4.29, 14.48, 28.86], [2.19, 15.55, 27.94], [4.25, 12.4, 27.82], [2.03, 10.53, 38.27], [1.07, 8.47, 37.96], [4.2, 10.48, 37.15], [2.04, 7.24, 36.06], [4.15, 8.38, 36.03], [2.08, 10.32, 34.02], [0.96, 8.28, 34.01], [4.23, 10.35, 32.98], [2.05, 7.24, 31.93], [4.22, 8.28, 31.87], [2.13, 10.26, 29.84], [1.0, 8.2, 29.8], [4.29, 10.27, 28.77], [2.11, 11.38, 27.82], [4.25, 8.2, 27.65], [2.03, 6.39, 38.27], [1.07, 4.34, 37.96], [4.2, 6.34, 37.15], [2.04, 3.11, 36.06], [4.15, 4.24, 36.03], [2.08, 6.18, 34.02], [0.96, 4.14, 34.01], [4.23, 6.22, 32.98], [2.04, 3.1, 31.96], [4.18, 4.15, 31.92], [2.12, 6.12, 29.87], [0.98, 4.09, 29.9], [4.26, 6.12, 28.78], [2.09, 7.12, 27.77], [4.33, 3.97, 27.75]], "largest_force_eV_per_A": 0.062}, "notes_on_the_results": {"warnings": ["The joined cell has rearranged, moving an atom of Br in CaBr₂ by 1.5 Å, and another search could end elsewhere."]}, "run_times": ["structure search with the learned potential PET-MAD and D3 (129 atoms): 191 s on 16 vCPUs (AMD EPYC).", "r²SCAN+rVV10 potentials and edges of a bulk crystal in our DFT code (6 atoms): 4 s on 16 vCPUs (AMD EPYC).", "HSE06 band edges of a bulk crystal in our DFT code (6 atoms): 7 s on 16 vCPUs (AMD EPYC).", "r²SCAN+rVV10 relaxation of a slab in our DFT code, 3 runs (54 to 129 atoms): 42 to 421 s each on 16 vCPUs (AMD EPYC).", "r²SCAN+rVV10 single point of a slab in our DFT code, 3 runs (54 to 129 atoms): 63 to 428 s each on 16 vCPUs (AMD EPYC)."]}